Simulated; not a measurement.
{"title": "B dissolved in C49 TiSi₂, between its sites and at its vacancies", "series": ["B in silicides, at vacancies", "B in silicides, between the sites", "Light impurities in C49 TiSi₂, at Si vacancies", "Light impurities in C49 TiSi₂, at Ti vacancies", "Light impurities in C49 TiSi₂, between the sites"], "method": "Plane-wave PAW DFT in VASP 6.6.1, in a neutral periodic cell of the ideal crystal, of fixed size, with no spin–orbit coupling. The supercells have no spin, though PBEsol tested the guest's main structures for a moment. The learned potentials PET-OMat-S 1.0 and PET-MAD-S 1.6 proposed structures and shaped the optimiser's steps, and give none of the values. r²SCAN relaxed them with quicker settings: a coarse 2×2×2 k-mesh, a smearing of 0.2 eV, a cutoff of 400 eV, and softer PAW datasets, some with fewer semicore shells. Those also gave the guest's force constants, by central differences with the host held still. Its final energies are single points at 500 eV, with the recommended or harder datasets, on a 5×5×5 mesh in the coarse mesh's density (Harris's energy), extrapolated from a smearing of 0.1 eV to none. For those each structure was given any symmetry that it had within 0.1 Å, and stretched to those datasets' lattice, which was relaxed at 800 eV. r²SCAN+rVV10, PBEsol and RPBE gave single points at those structures on the coarse mesh, stretched to each one's own lattice (for r²SCAN+rVV10 only to first order, by the pressure), and take r²SCAN's correction for the mesh and its force constants. Each relaxed its own gases and elements.", "search": "Each potential relaxed the guest from starts all over the crystal and within 2.8 Å of each vacancy, and shook the lowest forms. Forms with a neighbour of another element in the vacancy, and the guest at that neighbour's site, were also sought. r²SCAN screened the unlike low ones by single points, and relaxed the likeliest. A lower form can be missed, and the guest meets no other defect or guest. Twenty random cases were searched again, harder and from another seed but with the same potentials. They gave no lower interstitial, and one trap that was 0.04 eV lower. ", "definitions": "A solution energy is that of putting one guest atom in the crystal, in the lowest form found, and is positive where that costs energy. It's static unless it has the zero-point energies, of the guest and the gas alone. At a vacancy the guest may take the empty site or lie beside it, and the removed atom joins its own pure element (diamond-cubic Si; hexagonal close-packed Ti), so those energies are lower in a crystal that is poor in that element, and the sites are not for one equilibrium. A binding energy is that gained when an interstitial guest meets a vacancy that is already there. A solubility is the guests per host atom in equilibrium with 1 bar of each named gas, for an ideal gas and guests that don't meet. Above about −2 it only says how far the guest's activity must fall for the solution to be dilute, and any compound that the guest forms with the host would cap it. Values at a temperature count the guest's own harmonic vibrations and its equivalent places, but not the host's vibrations, expansion, melting or changes of phase, which can be worth a decade or two. A relaxation volume is the defect's swelling of the crystal at a fixed shape: the rise in the cell's pressure times its volume, over the bulk modulus for an even scaling of the perfect crystal. A free crystal's can differ much where the crystal is anisotropic or its atoms shift under pressure, and a small one even in sign. The strain energy is roughly what the even swelling would release, and hasn't been taken off.", "known_errors": "We found no sound measurement for this sort of guest and host, so these values are unchecked. In tests, a still finer mesh moved solution and binding energies by up to 0.07 eV (6%) in eight cases, harder datasets at 600 eV by up to 0.04 eV (1%) in six, and a self-consistent density moved five solution energies by up to 0.03 eV (1%). Seventeen metals' vacancies were within 3% of a second program's. The fine mesh's own correction can be 0.6 eV (20 to 60%), so the other methods, which borrow it, aren't wholly independent. The cell's size wasn't tested. Relaxation volumes come from the coarse mesh, and were up to 12% off for five interstitials, and probably about 20% for copper's vacancy, though one doubtful test gave 50%.", "host": {"name": "C49 TiSi₂", "structure": "ZrSi₂ type (C49)", "space_group": "Cmcm (63)", "r²SCAN lattice constants, Å": [3.53, 13.537, 3.567], "r²SCAN bulk modulus, under a uniform stretch with no relaxation, GPa": 145, "supercell": "120 sites, about 13 Å or more from their images", "formation energy, eV per atom": {"r²SCAN": -0.54, "r²SCAN+rVV10": -0.57, "PBEsol": -0.67, "RPBE": -0.52}, "r²SCAN mean Bader charges, e": {"Ti": 1.23, "Si": -0.61}}, "forms": {"as an interstitial": {"solution energy, eV": {"from α-rhombohedral B": {"static": {"r²SCAN": 2.3, "r²SCAN+rVV10": 2.34, "PBEsol": 2.29, "RPBE": 2.17}}, "from B₂H₆, leaving H₂": {"static": {"r²SCAN": 2.43, "r²SCAN+rVV10": 2.37, "PBEsol": 2.35, "RPBE": 2.31}, "with zero-point energies": {"r²SCAN": 2.12, "r²SCAN+rVV10": 2.06, "PBEsol": 2.05, "RPBE": 2.01}}}, "agreement": "r²SCAN, r²SCAN+rVV10, PBEsol and RPBE put the static solution energy from α-rhombohedral B from 2.17 to 2.34 eV, a spread of 7% of r²SCAN's value.", "log₁₀ of the solubility in this form": {"under B₂H₆ and H₂": {"100 °C": {"r²SCAN": -25.8, "r²SCAN+rVV10": -25.1, "PBEsol": -24.8, "RPBE": -24.4}, "400 °C": {"r²SCAN": -12.3, "r²SCAN+rVV10": -11.9, "PBEsol": -11.8, "RPBE": -11.5}, "800 °C": {"r²SCAN": -5.9, "r²SCAN+rVV10": -5.7, "PBEsol": -5.6, "RPBE": -5.5}}}, "r²SCAN's lowest form": {"form": "The guest lies 1.78 Å from the nearest site, which is one of Ti.", "guest's nearest atoms' distances, Å": {"Si": [1.93, 1.93, 2.02], "Ti": [2.03, 2.04]}, "guest's Bader charge, e": -2.16, "guest's Bader volume, Å³": 12.9, "quanta of the guest's vibrations, meV": [68, 99, 99], "relaxation volume, Å³": 12.1, "strain energy of the fixed cell, eV": 0.04, "atoms around the guest (x y z from it, Å)": "Si -1.84 -0.58 0.00; Si 1.84 -0.58 0.00; Si 0.00 2.02 0.00; Ti 0.00 0.06 -2.03; Ti 0.00 0.06 2.03; Ti 0.00 -2.70 0.00; Si -1.78 2.05 -1.84; Si -1.78 2.05 1.84; Si 1.78 2.05 -1.84; Si 1.78 2.05 1.84; Si -1.78 -2.16 -1.83; Si -1.78 -2.16 1.83; Si 1.78 -2.16 -1.83; Si 1.78 -2.16 1.83"}}, "at the Si vacancy": {"site": "Si has 2 kinds of site, and its lowest vacancy found is on the Wyckoff site 4c with or without the guest.", "lone vacancy's formation energy, eV": {"r²SCAN": 0.69, "r²SCAN+rVV10": 0.8, "PBEsol": 1.13, "RPBE": 0.7}, "solution energy, with the making of the vacancy, eV": {"from α-rhombohedral B": {"static": {"r²SCAN": 0.33, "r²SCAN+rVV10": 0.35, "PBEsol": 0.57, "RPBE": 0.4}}, "from B₂H₆, leaving H₂": {"static": {"r²SCAN": 0.45, "r²SCAN+rVV10": 0.38, "PBEsol": 0.62, "RPBE": 0.53}, "with zero-point energies": {"r²SCAN": 0.09, "r²SCAN+rVV10": 0.02, "PBEsol": 0.27, "RPBE": 0.19}}}, "binding energy, eV": {"static": {"r²SCAN": 2.67, "r²SCAN+rVV10": 2.79, "PBEsol": 2.86, "RPBE": 2.47}, "with zero-point energies": {"r²SCAN": 2.72, "r²SCAN+rVV10": 2.84, "PBEsol": 2.91, "RPBE": 2.52}}, "agreement": "r²SCAN, r²SCAN+rVV10, PBEsol and RPBE put the static binding energy from 2.47 to 2.86 eV, a spread of 15% of r²SCAN's value.", "log₁₀ of the vacancies per host atom that would trap half of the guests": {"100 °C": {"r²SCAN": -37.4, "r²SCAN+rVV10": -39.0, "PBEsol": -40.0, "RPBE": -34.7}, "400 °C": {"r²SCAN": -21.2, "r²SCAN+rVV10": -22.1, "PBEsol": -22.6, "RPBE": -19.7}, "800 °C": {"r²SCAN": -13.7, "r²SCAN+rVV10": -14.3, "PBEsol": -14.6, "RPBE": -12.8}}, "in r²SCAN": {"form": "The guest is on a site of Si, 0.31 Å from its centre.", "guest's nearest atoms' distances, Å": {"Si": [2.07, 2.07], "Ti": [2.58, 2.58, 2.6, 2.6, 2.6, 2.6]}, "guest's Bader charge, e": -1.52, "guest's Bader volume, Å³": 14.6, "quanta of the guest's vibrations, meV": [42, 49, 70], "relaxation volume, Å³": -7.1, "strain energy of the fixed cell, eV": 0.01, "atoms around the guest (x y z from it, Å)": "Si 0.00 1.17 -1.71; Si 0.00 1.17 1.71; Ti -1.77 1.88 0.00; Ti 1.77 1.88 0.00; Ti 1.72 -0.90 1.72; Ti 1.72 -0.90 -1.72; Ti -1.72 -0.90 1.72; Ti -1.72 -0.90 -1.72; Si -1.75 -2.90 0.00; Si 1.75 -2.90 0.00; Si 0.00 -2.91 1.76; Si 0.00 -2.91 -1.76"}}, "at the Ti vacancy": {"lone vacancy's formation energy, eV": {"r²SCAN": 2.93, "r²SCAN+rVV10": 2.99, "PBEsol": 2.92, "RPBE": 2.6}, "solution energy, with the making of the vacancy, eV": {"from α-rhombohedral B": {"static": {"r²SCAN": 4.47, "r²SCAN+rVV10": 4.48, "PBEsol": 4.25, "RPBE": 3.96}}, "from B₂H₆, leaving H₂": {"static": {"r²SCAN": 4.59, "r²SCAN+rVV10": 4.52, "PBEsol": 4.3, "RPBE": 4.1}, "with zero-point energies": {"r²SCAN": 4.24, "r²SCAN+rVV10": 4.17, "PBEsol": 3.96, "RPBE": 3.76}}}, "binding energy, eV": {"static": {"r²SCAN": 0.76, "r²SCAN+rVV10": 0.84, "PBEsol": 0.96, "RPBE": 0.81}, "with zero-point energies": {"r²SCAN": 0.8, "r²SCAN+rVV10": 0.88, "PBEsol": 1.0, "RPBE": 0.85}}, "agreement": "r²SCAN, r²SCAN+rVV10, PBEsol and RPBE put the static binding energy from 0.76 to 0.96 eV, a spread of 26% of r²SCAN's value.", "log₁₀ of the vacancies per host atom that would trap half of the guests": {"100 °C": {"r²SCAN": -12.0, "r²SCAN+rVV10": -13.2, "PBEsol": -14.8, "RPBE": -12.6}, "400 °C": {"r²SCAN": -7.3, "r²SCAN+rVV10": -7.9, "PBEsol": -8.9, "RPBE": -7.7}, "800 °C": {"r²SCAN": -5.2, "r²SCAN+rVV10": -5.6, "PBEsol": -6.1, "RPBE": -5.4}}, "in r²SCAN": {"form": "The guest is on a site of Si, 0.44 Å from its centre. Site with no atom of its own within 0.7 Å: Ti (2.9 Å from the guest). An atom of Si (2.0 Å from the guest) lies off the sites, or shares one.", "guest's nearest atoms' distances, Å": {"Si": [2.01, 2.03, 2.15], "Ti": [2.42, 2.51, 2.59]}, "guest's Bader charge, e": -1.85, "guest's Bader volume, Å³": 14.1, "quanta of the guest's vibrations, meV": [46, 54, 86], "relaxation volume, Å³": -3.5, "strain energy of the fixed cell, eV": 0.0, "atoms around the guest (x y z from it, Å)": "Si 1.33 -0.99 1.13; Si 0.14 1.13 -1.68; Si 0.15 1.16 1.80; Ti -1.63 1.79 0.07; Ti -1.59 -0.99 -1.67; Ti -1.57 -1.01 1.79; Ti 1.91 1.80 0.07; Ti 1.85 -1.01 -1.65; Si -3.38 -0.41 0.07; Si -1.62 -3.00 0.06; Si 0.13 -3.01 -1.71"}}}, "run_times": ["a perfect crystal, relaxed in r²SCAN in VASP, 5 runs (2 to 12 atoms): 74 to 1,802 s each on 32 vCPUs (AMD EPYC, Intel Xeon).", "a perfect crystal, relaxed in PBEsol in VASP, 4 runs (2 to 12 atoms): 35 to 1,110 s each on 32 vCPUs (AMD EPYC, Intel Xeon).", "a perfect crystal, relaxed in RPBE in VASP, 4 runs (2 to 12 atoms): 33 to 1,062 s each on 32 vCPUs (AMD EPYC, Intel Xeon).", "a perfect crystal, relaxed in r²SCAN+rVV10 in VASP, 4 runs (2 to 12 atoms): 77 to 1,292 s each on 32 vCPUs (AMD EPYC, Intel Xeon).", "a reference gas, relaxed in r²SCAN in VASP, with its vibrations, 2 runs (2 to 8 atoms): 197 to 926 s each on 16 vCPUs (AMD EPYC).", "a reference gas, relaxed in PBEsol in VASP, with its vibrations, 2 runs (2 to 8 atoms): 195 to 347 s each on 16 vCPUs (AMD EPYC).", "a reference gas, relaxed in RPBE in VASP, with its vibrations, 2 runs (2 to 8 atoms): 90 to 338 s each on 16 vCPUs (AMD EPYC).", "a reference gas, relaxed in r²SCAN+rVV10 in VASP, with its vibrations, 2 runs (2 to 8 atoms): 550 to 2,376 s each on 16 vCPUs (AMD EPYC).", "single points in r²SCAN and r²SCAN+rVV10 in VASP, with Bader charges by critic2, and r²SCAN's levels on the fine mesh, 12 runs (119 to 121 atoms): 3,893 to 10,808 s each on 32 vCPUs (AMD EPYC, Intel Xeon).", "a PBEsol single point in VASP, on the coarse mesh, 12 runs (119 to 121 atoms): 502 to 918 s each on 16 vCPUs (AMD EPYC, Intel Xeon).", "a RPBE single point in VASP, on the coarse mesh, 12 runs (119 to 121 atoms): 534 to 1,353 s each on 16 vCPUs (AMD EPYC, Intel Xeon).", "a search for forms and paths with the learned potential PET-OMat-S 1.0, which only proposes structures (121 atoms): 464 s on 8 vCPUs (AMD EPYC).", "a search for forms and paths with the learned potential PET-MAD-S 1.6, which only proposes structures (121 atoms): 1,825 s on 8 vCPUs (AMD EPYC).", "the choice of the next runs, with any further paths from the learned potential PET-OMat-S 1.0, 10 runs: 2 to 256 s each on 4 vCPUs (AMD EPYC, Intel Xeon).", "a r²SCAN single point in VASP, to screen a proposed structure, 55 runs (119 to 121 atoms): 543 to 1,652 s each on 16 vCPUs (AMD EPYC, Intel Xeon).", "a r²SCAN relaxation in VASP, with the guest's force constants, 11 runs (120 to 121 atoms): 1,292 to 5,860 s each on 32 vCPUs (AMD EPYC, Intel Xeon).", "a r²SCAN search for a saddle in VASP, with the guest's force constants and a descent to its ends, 9 runs (121 atoms): 2,231 to 11,945 s each on 32 vCPUs (AMD EPYC, Intel Xeon).", "a r²SCAN search for a saddle in VASP, from an elastic band, with the guest's force constants and a descent to its ends (121 atoms): 4,987 s on 32 vCPUs (AMD EPYC).", "PBEsol single points in VASP, with and without spin, 4 runs (120 to 121 atoms): 1,424 to 1,865 s each on 16 vCPUs (AMD EPYC).", "a search for single sites' forms with the learned potential PET-MAD-S 1.6, which only proposes structures, 2 runs (119 atoms): 525 to 551 s each on 4 vCPUs (AMD EPYC).", "a search for single sites' forms with the learned potential PET-OMat-S 1.0, which only proposes structures, 2 runs (119 atoms): 313 to 382 s each on 4 vCPUs (AMD EPYC).", "a r²SCAN relaxation in VASP, 2 runs (119 atoms): 767 to 2,334 s each on 32 vCPUs (AMD EPYC, Intel Xeon).", "a search for the guest's forms at a vacancy with the learned potential PET-OMat-S 1.0, which only proposes structures, 4 runs (120 atoms): 115 to 281 s each on 8 vCPUs (AMD EPYC, Intel Xeon).", "a search for the guest's forms at a vacancy with the learned potential PET-MAD-S 1.6, which only proposes structures, 2 runs (120 atoms): 210 to 396 s each on 8 vCPUs (AMD EPYC, Intel Xeon)."]}